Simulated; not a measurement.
{"formula": "Li2S·5H2O", "space_group": "Cmcm", "property": "Bader charges", "method": {"name": "r²SCAN+rVV10, with Bader's analysis of the density", "program": "our DFT code", "known_error": "In our tests on over 100 crystals, our DFT code's and VASP's mean charges of an element differed by 0.01 e in the median, and by about 0.3 e at most, in perchlorates, where our DFT code's match a calculation with all the electrons."}, "notes": ["A Bader charge is not an oxidation state: in a salt it's usually smaller, and in an alloy it also counts how the atoms share the space.", "Our own script averages the atoms' charges, and gives any maximum of the density on a bond between two like atoms of a non-metal or metalloid to those atoms.", "The remaining notes are on the crystal's structure and ground state.", "The gap in r²SCAN+rVV10 is typically 20 to 30% too narrow, by our tests."], "values": {"mean_charges_e": {"Li": 0.91, "O": -1.27, "H": 0.58, "S": -1.29}, "mean_basin_volumes_Å3": {"Li": 3.3, "O": 17.2, "H": 2.1, "S": 30.2}}, "structure": {"cell": {"a": 6.028, "b": 11.544, "c": 8.246}, "sites": [["Li", "4a", 0, 0, 0], ["Li", "4c", 0, 0.4434, 0.25], ["O", "4c", 0, 0.0767, 0.25], ["O", "16h", 0.2426, 0.391, 0.0801], ["H", "8g", 0.1316, 0.1264, 0.25], ["H", "16h", 0.1723, 0.3664, 0.5221], ["H", "16h", 0.1844, 0.1785, 0.6241], ["S", "4c", 0, 0.6782, 0.25]], "relaxed_in": "r²SCAN+rVV10", "starting_structure": "a guess, made by putting other elements into another crystal's structure, and relaxing or resizing it with learned potentials"}, "ground_state": {"method": "r²SCAN+rVV10", "program": "our DFT code", "energy_above_hull_meV_per_atom": 0, "magnetic_order": "none"}, "run_times": {"this_property": ["Our DFT code, r²SCAN+rVV10 single point with Bader charges (36 atoms, 144 k-points): 14 s on 16 vCPUs (Intel Xeon)."]}}